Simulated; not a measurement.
{"formula": "Pb3O2(TeO3)", "space_group": "Cmc2_1", "property": "Bader charges", "method": {"name": "r²SCAN+rVV10, with Bader's analysis of the density", "program": "our DFT code", "known_error": "In our tests on over 100 crystals, our DFT code's and VASP's mean charges of an element differed by 0.01 e in the median, and by about 0.3 e at most, in perchlorates, where our DFT code's match a calculation with all the electrons."}, "notes": ["A Bader charge is not an oxidation state: in a salt it's usually smaller, and in an alloy it also counts how the atoms share the space.", "Our own script averages the atoms' charges, and gives any maximum of the density on a bond between two like atoms of a non-metal or metalloid to those atoms.", "The values leave out spin–orbit coupling.", "The remaining notes are on the crystal's structure and ground state.", "The gap in r²SCAN+rVV10 is typically 20 to 30% too narrow, by our tests."], "values": {"mean_charges_e": {"Pb": 1.31, "Te": 2.21, "O": -1.23}, "mean_basin_volumes_Å3": {"Pb": 25.4, "Te": 19.9, "O": 14.6}}, "structure": {"cell": {"a": 10.808, "b": 10.9, "c": 5.742}, "sites": [["Pb", "4a", 0, 0.1166, 0], ["Pb", "8b", 0.2404, 0.1116, 0.4913], ["Te", "4a", 0, 0.3737, 0.5546], ["O", "4a", 0, 0.2149, 0.4341], ["O", "8b", 0.1314, 0.004, 0.2242], ["O", "8b", 0.1332, 0.4394, 0.3849]], "relaxed_in": "r²SCAN+rVV10", "starting_structure": "a guess, made by putting other elements into another crystal's structure, and relaxing or resizing it with learned potentials"}, "ground_state": {"method": "r²SCAN+rVV10", "program": "our DFT code", "energy_above_hull_meV_per_atom": 4, "magnetic_order": "none"}, "run_times": {"this_property": ["Our DFT code, r²SCAN+rVV10 single point with Bader charges (18 atoms, 120 k-points): 17 s on 16 vCPUs (AMD EPYC)."]}}